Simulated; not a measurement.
{"reaction": "RhCl3 + HF → RhHCl3F", "what": "Oxidative addition in the gas: the metal inserts into the F–H bond of HF.", "about": "One reaction of two uncharged molecules in the gas. The first is a precursor for atomic layer or chemical vapour deposition, a fragment of one or the product of its earlier exchanges, and the other a co-reactant, etchant, by-product or radical that it may meet. Such reactions run where doses overlap, and are only analogues of those on a surface. The reaction was listed by rule, so the same pair may react faster in another way, and its molecules may never have been made. Each is taken as a monomer, though some, such as BH3 and many of Al's, dimerise. Formulas show which atoms are joined, and no multiple bonds.", "method": {"program": "PySCF 2.15.1, in Gaussian basis sets with density fitting. Elements beyond Kr have scalar-relativistic core potentials, and lighter ones no relativity.", "search": "The learned potential OrbMol-v2 searched each molecule's shapes, conformers and spins. It sought the path from random guesses with the bonds half made, and by drawing the free molecules together, and followed each saddle down on both sides. Isomers of one complex are taken to interconvert freely.", "structures": "The lowest few forms of each molecule and the lowest path's saddles were relaxed in ωB97X-D3(BJ), in def2-TZVP with def2-SVP on C and H. So were that path's intermediates, and the reactants' complex and the deepest one where the potential binds them by over 34 kJ/mol, in one whole spin. That functional also gave the harmonic vibrations (by finite differences), the dipoles, the Mayer bond orders and the Hirshfeld charges, whose free atoms are spherical, spin-restricted Hartree–Fock ones.", "energies": "Single points on those structures in def2-TZVPD, with no counterpoise correction. ωB97M-V is the main method, and each molecule has the spin that is lowest in it. Open shells are unrestricted, and so is a singlet saddle, pair's complex or molecule with a partly filled d shell, where ωB97X-D3(BJ) finds that lower. Those states were tested for stability only in that functional, from which the others start. The d⁰ molecules of Cr, Ru and Os were tested too, unless a doubt says otherwise, but are taken as open shells only where all four functionals prefer that by 8 kJ/mol or more, since exact exchange favours it. Other singlet molecules are restricted and untested. r²SCAN has no exact exchange, and usually puts barriers too low. Spin–orbit coupling is left out, but for the levels of free O, OH and halogen atoms, which are from separate first-order PBE0 runs in our DFT code.", "CCSD(T)": "On restricted Hartree–Fock orbitals with a frozen core, in def2-TZVPP, plus MP2's change on going to def2-QZVPP. It isn't extrapolated to a complete basis. Transition metals' outer s and p shells, and the d shells of Ga to Br and In to I, are correlated in these valence bases with no counterpoise correction, which overbinds their saddles and complexes (by up to 26 kJ/mol, or 39%, in a few tests in MP2).", "thermal_terms": "Ideal gases at 1 bar, of rigid rotors with unscaled harmonic vibrations, each in one conformer. The entropy of modes under about 100 cm⁻¹ is damped by Grimme's formula. All the methods share these terms.", "rates": "Transition-state theory from the free reactants over each saddle, with Eckart's tunnelling. That is in series with their meeting, as hard spheres 5 Å across, and with the products' parting, by detailed balance with such a meeting (or for a single product, with its falling apart at kT/h). They're forward rates, in the limit of high pressure, with any complex in a steady state. An error of 10 kJ/mol changes one eightfold at 300 °C. The shared entropies' error can be tenfold too, and isn't in the spread."}, "known_errors": ["Against measurements on small molecules, ωB97M-V missed three of our five marks. Its reaction enthalpies are off by 7 kJ/mol on average (8%) in 27 cases with no transition metal, which passed, and by 20 (24%) in 14 with one, which missed. Its 16 rates of abstraction are off threefold on average, which passed. Its 12 other rates are off twentyfold, and their changes between like cases by 106%, which missed. The worst are its only two of transition metals: Ti(NMe2)4 with NH3 is ten million times too slow, for no known reason, and Fe(CO)4 with H2, which changes spin, 20,000 times too fast. Its 20 activation energies are off by 7 kJ/mol (42%), which missed. In that order CCSD(T), which lacks that Ti case, is off by 6%, 16%, elevenfold, eightfold and 21%. Four more cases have no calculated rate. Nearly all the rates are of silanes and germanes, and none is of Mo, W, Ru, Rh or Ir, nor of an exchange between centres, a silylation, an addition to an oxo or a transfer of O.", "In 47 random cases with a rate, most of them small, a separate search from other random starts gave one over ten times higher in 1 (2%), by 300,000 times, and over ten times lower in 2.", "DFT refines only the potential's lowest saddle for a stage, unless that fails. "], "molecules": {"RhCl3": {"spin": "singlet", "other_spins_over_it_kJ_mol": {"triplet": {"ωB97M-V": 8.6, "PW6B95-D3(BJ)": -3.1, "PBE0-D3(BJ)": -10.5, "r²SCAN-D4": -22.6}, "quintet": {"ωB97M-V": 30.4, "PW6B95-D3(BJ)": 22.2, "PBE0-D3(BJ)": 11.1, "r²SCAN-D4": -10.9}}, "charges_e": ["Rh +0.47"], "dipole_D": 2.44, "symmetry_number": 3}, "HF": {"spin": "singlet", "reacting_bonds": ["F–H 0.93 Å, order 0.97"], "charges_e": ["F -0.22"], "dipole_D": 1.9, "symmetry_number": 1}, "RhHCl3F": {"spin": "triplet", "other_spins_over_it_kJ_mol": {"singlet, as one determinant that mixes spins (⟨S²⟩ is 1.01 in ωB97M-V), so the pure spin's gap can be twice this": {"ωB97M-V": 6.2, "PW6B95-D3(BJ)": 6.1, "PBE0-D3(BJ)": 6.3, "r²SCAN-D4": 5.6}}, "reacting_bonds": ["Rh–F 1.85 Å, order 0.77", "Rh–H 1.48 Å, order 0.93"], "charges_e": ["Rh +0.49"], "dipole_D": 2.08, "symmetry_number": 1}}, "the_parted_bond_in_the_product": "F–H 2.45 Å, order 0.00", "reaction_enthalpy_at_298_K_kJ_mol": {"ωB97M-V": 149.4, "PW6B95-D3(BJ)": 132.1, "PBE0-D3(BJ)": 123.0, "r²SCAN-D4": 83.4, "CCSD(T)": 144.8, "range": "66.0 kJ/mol, 52% of their mean size", "signs": "agree"}, "of_which_zero_point_kJ_mol": 2.8, "reaction_entropy_at_298_K_J_mol_K": -123.4, "ωB97M-V_reaction_free_energy_at_1_bar_kJ_mol": {"100 °C": 195.3, "200 °C": 207.3, "300 °C": 219.0, "400 °C": 230.6}, "paths": [{"whole_spin": "singlet", "tries": 240, "path": "None was found, which doesn't show that the reaction is slow.", "lowest_complexes_found": [{"what": "the reactants' complex", "enthalpy_over_the_free_reactants_at_298_K_kJ_mol": {"ωB97M-V": -49.4, "PW6B95-D3(BJ)": -41.8, "PBE0-D3(BJ)": -40.4, "r²SCAN-D4": -46.2, "range": "9.0 kJ/mol, 20% of their mean size", "signs": "agree"}, "entropy_at_298_K_J_mol_K": -121.0, "parting": ["F–H 0.95 Å, order 0.88"], "forming": ["Rh–F 2.27 Å, order 0.22", "Rh–H 2.52 Å, order 0.00"], "charge_on_the_first_reactants_atoms_e": -0.09}]}, {"whole_spin": "triplet", "tries": 192, "path": "The lowest found. A lower one may exist.", "stages": [{"saddle_between": "the reactants' complex and the product, by descents in DFT", "imaginary_mode_cm-1": "867i", "enthalpy_over_the_free_reactants_at_298_K_kJ_mol": {"ωB97M-V": 186.1, "PW6B95-D3(BJ)": 161.5, "PBE0-D3(BJ)": 147.4, "r²SCAN-D4": 85.1, "CCSD(T)": 170.5, "range": "101.0 kJ/mol, 67% of their mean size", "signs": "agree"}, "of_which_zero_point_kJ_mol": -4.2, "entropy_at_298_K_J_mol_K": -123.4, "parting": ["F–H 1.60 Å, order 0.16"], "forming": ["Rh–F 1.95 Å, order 0.59", "Rh–H 1.53 Å, order 0.73"], "charge_on_the_first_reactants_atoms_e": 0.12, "spin_on_them": 1.89, "structure_Å": "Rh 0.00 0.00 0.00; Cl 0.67 -0.34 -2.08; Cl 1.81 0.95 0.72; Cl -1.33 0.68 1.63; F -1.21 -1.52 -0.24; H 0.21 -1.42 0.51"}]}], "rates": {"whole_spin": "triplet", "caution": "The singlet path has no rate, and may lie lower, so the real rate may be far higher than the one given.", "°C": [100, 200, 300, 400], "log10_rate_constant_cm3_per_molecule_and_s": {"ωB97M-V": [-38.7, -33.0, -29.3, -26.7], "PW6B95-D3(BJ)": [-35.2, -30.3, -27.1, -24.8], "PBE0-D3(BJ)": [-33.3, -28.8, -25.8, -23.7], "r²SCAN-D4": [-25.0, -22.2, -20.4, -19.1], "CCSD(T)": [-36.5, -31.3, -27.9, -25.5], "range": [13.7, 10.8, 8.9, 7.6]}, "ωB97M-V_log10_chance_per_collision": [-29.4, -23.8, -20.1, -17.5], "ωB97M-V_limited_at_300_°C_by": "a saddle", "ωB97M-V_tunnelling_factor_at_the_highest_saddle": [1.6, 1.4, 1.2, 1.2]}, "doubts": ["A single product has to lose its energy in collisions, so at a reactor's low pressure the rate can be far lower, or the product may fall apart in another way.", "The singlet path has no rate, and may lie lower, so the real rate may be far higher than the one given.", "Some of these results are doubtful; see the notes after them."], "notes_on_the_results": {"doubts": ["RhCl3 is lower as a triplet in PW6B95-D3(BJ) (3 kJ/mol) and PBE0-D3(BJ) (10 kJ/mol) and r²SCAN-D4 (23 kJ/mol), but every method's values are for the singlet.", "RhCl3 is lower as a quintet in r²SCAN-D4 (11 kJ/mol), but every method's values are for the singlet.", "In ωB97X-D3(BJ) RhHCl3F has a singlet form at least 120 kJ/mol lower, in which a new Cl–H bond has formed and a ligand has left the Rh, so it may not last.", "On the potential the triplet saddle's descent towards the products stops in a strained form, about 19 kJ/mol over them. The way between the two wasn't sought, so the barrier may be higher.", "The rate is the triplet path's, which the reactants in their lowest spins can reach only by a change of spin. That crossing wasn't calculated, and can make it far slower."]}, "run_times": ["search over shapes, conformers and spins, with the learned potential OrbMol-v2, 3 runs (2 to 6 atoms): 12 to 26 s each on 4 vCPUs (AMD EPYC).", "ωB97X-D3(BJ) relaxations and vibrations, and single points in four functionals, in PySCF, 2 runs (4 to 6 atoms): 2,170 to 6,663 s each on 16 vCPUs (AMD EPYC).", "ωB97X-D3(BJ) relaxations and vibrations, and single points in four functionals, in PySCF (2 atoms): 10 s on 4 vCPUs (AMD EPYC).", "search for a reaction's path, with the learned potential OrbMol-v2, 4 runs (6 atoms): 119 to 213 s each on 16 vCPUs (AMD EPYC).", "ωB97X-D3(BJ) relaxation of a complex, its vibrations, and single points in four functionals, in PySCF (6 atoms): 432 s on 8 vCPUs (Intel Xeon).", "ωB97X-D3(BJ) saddle search and vibrations, and single points in four functionals, in PySCF (6 atoms): 1,511 s on 8 vCPUs (AMD EPYC).", "CCSD(T) in a triple-zeta basis, and MP2 in that and a quadruple-zeta one, in PySCF, 2 runs (6 atoms): 4,930 to 5,016 s each on 16 vCPUs (AMD EPYC, Intel Xeon).", "CCSD(T) in a triple-zeta basis, and MP2 in that and a quadruple-zeta one, in PySCF (4 atoms): 411 s on 8 vCPUs (AMD EPYC).", "CCSD(T) in a triple-zeta basis, and MP2 in that and a quadruple-zeta one, in PySCF (2 atoms): 4 s on 4 vCPUs (AMD EPYC)."]}